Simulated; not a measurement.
{"subject": "Diffusion of the O vacancy, at charge 0, along the (100) twin boundary of HfO2 (monoclinic)", "series": ["Vacancies, alone or with a guest, diffusing along the (100) twin boundary of HfO2 (monoclinic), in which the moving element or its charge changes", "Diffusion of the O vacancy, at charge 0, along grain boundaries of HfO2 (monoclinic), in which the boundary changes"], "method": "Plane-wave PAW r²SCAN, at a cutoff of 540 eV, with no spin–orbit coupling, zero-point energy, tunnelling or entropy. The periodic cell has 288 sites and one defect, 10.6 Å from its images. Its size is fixed, as are the atoms at its second boundary, 15.1 Å away. The perfect crystal's cell has 240 sites, and meshes that are about as dense. A learned potential proposed the defect's forms and the hops between them, some of several atoms at once, within about 4.5 Å of the boundary. An optimiser of ours then relaxed on r²SCAN's forces the forms that might be lowest, and the forms and saddles of the lowest routes, aiming at 0.03 eV/Å, on 2 k-points and with a Gaussian smearing of 0.01 eV. Those runs had no spin. Hops in which atoms pass from site to site in a ring round the cell were left out. Each relaxed hop was traced from end to end, in steps that move no atom by more than about 0.7 Å, so a short one may have no points but its ends and its top. No frequencies were calculated. Each energy is a single point on 2 k-points, with a search for lower electronic states, extrapolated from a smearing of 0.01 eV. In the hybrids that search is the program's lighter one. The other methods are such single points on r²SCAN's deciding structures, on 2 k-points, scaled to their own volume of HfO2: HSE06 (510 eV, lengths × 1), DD-PBE0 (510 eV, lengths × 1.001) and PBEsol (510 eV, lengths × 0.9974). Lengths, charges and moments are r²SCAN's. DD-PBE0 is a dielectric-dependent hybrid, whose share of exact exchange, 0.22, is one over r²SCAN's electronic permittivity of the host. Levels are means over the k-points, counted from the perfect crystal's valence edge. One with little share near the defect is the host's. A route is a chain of hops that carries the defect on without end, at least partly along the named direction, and its migration barrier is its highest point over that defect's lowest form. Of the host's atoms only O was sent from site to site, so forms and routes with antisites weren't sought, though any that turned up count. They could raise or lower the barrier. The clean boundary has the crystal's composition, and a strongly bound defect may mean that a real one doesn't. Each migration barrier counts from the lowest state in its own cell, so where the boundary binds the mover it can have a higher one than the crystal and still carry more.", "known_errors": "In random cases with a gap, a second search, twice as hard and on another potential, changed the easiest direction's value by 0.14 eV on average (10% of the mean value), and by over 0.1 eV in 2 of 12, and the other direction's by 0.05 eV on average (3% of the mean value), and by over 0.1 eV in 1 of 10. In tests, mostly of metals' grain boundaries, a new search in a cell of about twice the area changed the easiest direction's value by 0.15 eV on average (8% of the mean value), and by over 0.1 eV in 7 of 12, and the other direction's by 0.13 eV on average (6% of the mean value), and by over 0.1 eV in 3 of 11. One ordered boundary or interface at 0 K isn't a real one, which is more disordered and has many routes.", "lab_check": "This sort missed its lab check, of migration barriers in oxides. The mean error of r²SCAN was 2.69 eV for 6 measured activation energies, none in HfO₂ (75% of their size, with all of ours too low). Differences between movers in one oxide were off by 2.33 eV, or 166% of their measured size. A measured one can include the cost of forming the defect, which a migration barrier doesn't.", "clean_boundary": {"method": "r²SCAN", "crystal": "monoclinic", "disorientation_deg": 180.0, "energy_J_m2": 0.073, "excess_volume_A": 0.02, "work_of_separation_J_m2": 3.77, "roomiest_hole_radius_A": 2.03, "roomiest_hole_radius_in_the_bulk_A": 2.03, "repeat_in_coincidence_cells": 1, "found_by": "A search of 1,603 trials on interatomic potentials, ranked by the learned PET-MAD, varied the grains' slide, the boundary's number of atoms and its repeat, at the crystal's composition. r²SCAN relaxed the lowest candidates, and this is the lowest of those that ended soundly, or the simplest that ties with it."}, "gap_of_the_perfect_crystal_eV": {"r²SCAN": 4.59, "HSE06": 5.68, "DD-PBE0": 6.15, "PBEsol": 4.0}, "doubts": ["Some of these results are doubtful; see the notes after them."], "in_the_perfect_crystal": [{"defect": "the O vacancy", "searched": {"PET-MAD": {"starts": 10, "forms": 2, "paths": 21}, "r²SCAN": {"forms": 2, "paths": 1, "further_tops_looked_at": 2}}, "forms": [{"form": "A", "emptiest_O_site_before_it_was_emptied": {"neighbours_A": {"Hf": [2.14, 2.16, 2.24, 2.25]}, "next_atom_beyond_those_A": 2.53, "Voronoi_volume_A3": 12.2}, "nearest_atom_to_that_site_now_A": 2.13, "levels": {"r²SCAN": {"highest_filled": {"eV": 2.48, "share_near_the_defect": 0.87}, "lowest_empty": {"eV": 4.56, "share_near_the_defect": 0.3}}, "HSE06": {"highest_filled": {"eV": 2.89, "share_near_the_defect": 0.88}, "lowest_empty": {"eV": 5.64, "share_near_the_defect": 0.34}}}, "over_the_lowest_form_eV": {"r²SCAN": 0.0}}, {"form": "B", "emptiest_O_site_before_it_was_emptied": {"neighbours_A": {"Hf": [2.04, 2.05, 2.14]}, "next_atom_beyond_those_A": 2.53, "Voronoi_volume_A3": 13.2}, "nearest_atom_to_that_site_now_A": 1.97, "levels": {"r²SCAN": {"highest_filled": {"eV": 3.01, "share_near_the_defect": 0.87}, "lowest_empty": {"eV": 4.75, "share_near_the_defect": 0.04}}}, "over_the_lowest_form_eV": {"r²SCAN": 0.08}}], "main_hops": [{"hop": 1, "between_forms": ["B", "B"], "atoms_that_move_A": [["O", 2.69]], "O_at_the_top": {"neighbours_A": {"Hf": [1.97, 2.22, 2.34]}, "next_atom_beyond_those_A": 2.64, "Voronoi_volume_A3": 14.1, "Bader_charge_e": -1.49, "moment_muB": 0.01}, "levels": {"r²SCAN": {"highest_filled": {"eV": 3.35, "share_near_the_defect": 0.87}, "lowest_empty": {"eV": 4.5, "share_near_the_defect": 0.75}}, "HSE06": {"highest_filled": {"eV": 3.92, "share_near_the_defect": 0.88}, "lowest_empty": {"eV": 5.53, "share_near_the_defect": 0.77}}}, "top_over_its_two_ends_eV": {"r²SCAN": [1.87, 1.87]}, "top_over_the_lowest_form_eV": {"r²SCAN": 1.95}}], "lowest_route_in_any_direction": {"hops_in_a_repeat": 2, "repeat_A": 5.29, "highest_hop": 1, "migration_barrier_eV": {"r²SCAN": 1.95, "HSE06": 2.09, "DD-PBE0": 2.08, "PBEsol": 1.78}}}], "at_the_boundary": [{"defect": "the O vacancy", "searched": {"PET-MAD": {"starts": 15, "forms": 3, "paths": 31}, "r²SCAN": {"forms": 3, "paths": 3, "further_tops_looked_at": 2}}, "forms": [{"form": "A", "emptiest_O_site_before_it_was_emptied": {"height_A": 0.27, "neighbours_A": {"Hf": [2.18, 2.19, 2.19, 2.23]}, "next_atom_beyond_those_A": 2.52, "Voronoi_volume_A3": 12.3}, "nearest_atom_to_that_site_now_A": 2.16, "levels": {"r²SCAN": {"highest_filled": {"eV": 2.46, "share_near_the_defect": 0.87}, "lowest_empty": {"eV": 4.52, "share_near_the_defect": 0.51}}, "HSE06": {"highest_filled": {"eV": 2.87, "share_near_the_defect": 0.88}, "lowest_empty": {"eV": 5.59, "share_near_the_defect": 0.54}}}, "over_the_lowest_form_eV": {"r²SCAN": 0.0}}, {"form": "B", "emptiest_O_site_before_it_was_emptied": {"height_A": 2.19, "neighbours_A": {"Hf": [2.05, 2.06, 2.12]}, "next_atom_beyond_those_A": 2.52, "Voronoi_volume_A3": 13.2}, "nearest_atom_to_that_site_now_A": 2.01, "levels": {"r²SCAN": {"highest_filled": {"eV": 3.07, "share_near_the_defect": 0.87}, "lowest_empty": {"eV": 4.79, "share_near_the_defect": 0.25}}}, "over_the_lowest_form_eV": {"r²SCAN": 0.06}}, {"form": "C", "emptiest_O_site_before_it_was_emptied": {"height_A": 2.88, "neighbours_A": {"Hf": [2.04, 2.05, 2.14]}, "next_atom_beyond_those_A": 2.54, "Voronoi_volume_A3": 13.2}, "nearest_atom_to_that_site_now_A": 1.97, "levels": {"r²SCAN": {"highest_filled": {"eV": 3.02, "share_near_the_defect": 0.87}, "lowest_empty": {"eV": 4.77, "share_near_the_defect": 0.15}}}, "over_the_lowest_form_eV": {"r²SCAN": 0.07}}], "main_hops": [{"hop": 1, "between_forms": ["B", "B"], "atoms_that_move_A": [["O", 2.69]], "O_at_the_top": {"height_A": 2.26, "neighbours_A": {"Hf": [1.96, 2.19, 2.4]}, "next_atom_beyond_those_A": 2.66, "Voronoi_volume_A3": 14.2, "Bader_charge_e": -1.48, "moment_muB": 0.01}, "levels": {"r²SCAN": {"highest_filled": {"eV": 3.34, "share_near_the_defect": 0.87}, "lowest_empty": {"eV": 4.52, "share_near_the_defect": 0.73}}, "HSE06": {"highest_filled": {"eV": 3.91, "share_near_the_defect": 0.88}, "lowest_empty": {"eV": 5.56, "share_near_the_defect": 0.76}}}, "top_over_its_two_ends_eV": {"r²SCAN": [1.73, 1.73]}, "top_over_the_lowest_form_eV": {"r²SCAN": 1.79}}, {"hop": 2, "between_forms": ["C", "C"], "atoms_that_move_A": [["O", 2.7]], "O_at_the_top": {"height_A": 2.76, "neighbours_A": {"Hf": [1.97, 2.19, 2.37]}, "next_atom_beyond_those_A": 2.64, "Voronoi_volume_A3": 14.2, "Bader_charge_e": -1.49, "moment_muB": 0.0}, "levels": {"r²SCAN": {"highest_filled": {"eV": 3.34, "share_near_the_defect": 0.87}, "lowest_empty": {"eV": 4.48, "share_near_the_defect": 0.73}}}, "top_over_its_two_ends_eV": {"r²SCAN": [1.87, 1.87]}, "top_over_the_lowest_form_eV": {"r²SCAN": 1.94}}, {"hop": 3, "between_forms": ["B", "C"], "atoms_that_move_A": [["O", 2.74]], "O_at_the_top": {"height_A": 2.83, "neighbours_A": {"Hf": [1.92, 2.21]}, "next_atom_beyond_those_A": 2.55, "Voronoi_volume_A3": 14.3, "Bader_charge_e": -1.44, "moment_muB": -0.03}, "levels": {"r²SCAN": {"highest_filled": {"eV": 3.49, "share_near_the_defect": 0.84}, "lowest_empty": {"eV": 4.35, "share_near_the_defect": 0.74}}, "HSE06": {"highest_filled": {"eV": 4.14, "share_near_the_defect": 0.85}, "lowest_empty": {"eV": 5.35, "share_near_the_defect": 0.76}}}, "top_over_its_two_ends_eV": {"r²SCAN": [2.54, 2.54]}, "top_over_the_lowest_form_eV": {"r²SCAN": 2.61}}], "lowest_route_along_[010]": {"hops_in_a_repeat": 4, "repeat_A": {"[010]": 5.18, "[001]": 0.0}, "highest_hop": 3, "migration_barrier_eV": {"r²SCAN": 2.61, "HSE06": 2.78, "DD-PBE0": 2.76, "PBEsol": 2.28}}, "lowest_route_along_[001]": {"hops_in_a_repeat": 2, "repeat_A": {"[010]": 0.0, "[001]": 5.29}, "highest_hop": 1, "migration_barrier_eV": {"r²SCAN": 1.79, "HSE06": 1.95, "DD-PBE0": 1.94, "PBEsol": 1.63}}}], "result": {"in the perfect crystal": {"migration_barrier_eV": {"r²SCAN": 1.95, "HSE06": 2.09, "DD-PBE0": 2.08, "PBEsol": 1.78}}, "along [010]": {"migration_barrier_eV": {"r²SCAN": 2.61, "HSE06": 2.78, "DD-PBE0": 2.76, "PBEsol": 2.28}}, "along [001]": {"migration_barrier_eV": {"r²SCAN": 1.79, "HSE06": 1.95, "DD-PBE0": 1.94, "PBEsol": 1.63}}, "segregation_energy_eV_negative_if_bound": {"r²SCAN": 0.02, "HSE06": 0.01, "DD-PBE0": 0.01, "PBEsol": 0.03}, "easiest_top_over_the_lowest_state_in_the_perfect_crystal_eV": {"r²SCAN": 1.81, "HSE06": 1.96, "DD-PBE0": 1.95, "PBEsol": 1.65}, "easiest_direction_less_the_perfect_crystal_eV": {"r²SCAN": -0.16, "HSE06": -0.14, "DD-PBE0": -0.14, "PBEsol": -0.15}, "agreement": "The methods agree on the sign. In r²SCAN, HSE06, DD-PBE0 and PBEsol the migration barrier is lower along the boundary. They span 0.02 eV, or 12% of the largest.", "with_the_segregation_energy_counted": {"about": "That difference plus the segregation energy is the change in the activation energy of the flux that this defect carries, while it's dilute and in equilibrium with the perfect crystal. A strongly bound one soon fills its sites, and then gains less. Another defect may carry more.", "easiest_direction_less_the_perfect_crystal_eV": {"r²SCAN": -0.14, "HSE06": -0.13, "DD-PBE0": -0.13, "PBEsol": -0.13}, "agreement": "The methods agree on the sign. In r²SCAN, HSE06, DD-PBE0 and PBEsol that flux has a lower activation energy along the boundary. They span 0.01 eV, or 7% of the largest."}, "log10_rates": {"about": "The common logarithm of (kT/h) exp(−E/kT), per second, with that migration barrier as E. The prefactor is assumed, and entropies and correlation are left out, so it may be off by a few powers of ten. It's for a defect that is already there.", "at_400_C": {"easiest direction": {"r²SCAN": -0.3, "HSE06": -1.5, "DD-PBE0": -1.4, "PBEsol": 0.9, "spread": 2.4}, "perfect crystal": {"r²SCAN": -1.5, "HSE06": -2.5, "DD-PBE0": -2.4, "PBEsol": -0.2, "spread": 2.3}}, "at_1000_C": {"easiest direction": {"r²SCAN": 6.3, "HSE06": 5.7, "DD-PBE0": 5.7, "PBEsol": 7.0, "spread": 1.3}, "perfect crystal": {"r²SCAN": 5.7, "HSE06": 5.2, "DD-PBE0": 5.2, "PBEsol": 6.4, "spread": 1.2}}}}, "structures": {"of": "the O vacancy, at the boundary, relaxed in r²SCAN", "cell_A": [[10.3634, 5.2949, 0.0], [0.0, 10.5898, 0.0], [0.0, 0.0, 30.2967]], "boundary_at_z_A": 15.15, "symbols": "Hf Hf Hf Hf Hf Hf Hf Hf Hf Hf Hf Hf Hf Hf Hf Hf O O O O O O O O O O O O O O O O Hf Hf Hf Hf Hf Hf Hf Hf Hf Hf Hf Hf Hf Hf Hf Hf Hf Hf Hf Hf Hf Hf Hf Hf Hf Hf Hf Hf Hf Hf Hf Hf Hf Hf Hf Hf Hf Hf Hf Hf Hf Hf Hf Hf Hf Hf Hf Hf Hf Hf Hf Hf Hf Hf Hf Hf Hf Hf Hf Hf Hf Hf Hf Hf Hf Hf Hf Hf Hf Hf Hf Hf Hf Hf Hf Hf Hf Hf Hf Hf O O O O O O O O O O O O O O O O O O O O O O O O O O O O O O O O O O O O O O O O O O O O O O O O O O O O O O O O O O O O O O O O O O O O O O O O O O O O O O O O O O O O O O O O O O O O O O O O O O O O O O O O O O O O O O O O O O O O O O O O O O O O O O O O O O O O O O O O O O O O O O O O O O O O O O O O O O O O O O O O O O O O O O O O O O O O O O O", "lowest_form_A": [[4.97, 0.0, 1.13], [2.8, 2.65, 1.13], [2.38, 0.0, 29.16], [0.21, 2.65, 29.16], [4.97, 5.3, 1.13], [2.8, 7.95, 1.13], [2.38, 5.3, 29.16], [0.21, 7.95, 29.16], [10.15, 5.3, 1.13], [7.99, 7.95, 1.13], [7.56, 5.3, 29.16], [5.4, 7.95, 29.16], [10.15, 10.6, 1.13], [7.99, 13.24, 1.13], [7.56, 10.6, 29.16], [5.4, 13.24, 29.16], [1.28, 3.95, 0.27], [1.31, 1.3, 0.27], [3.9, 1.3, 30.03], [3.87, 3.95, 30.03], [1.28, 9.24, 0.27], [1.31, 6.6, 0.27], [3.9, 6.6, 30.03], [3.87, 9.24, 30.03], [6.46, 9.24, 0.27], [6.49, 6.6, 0.27], [9.08, 6.6, 30.03], [9.05, 9.24, 30.03], [6.46, 14.54, 0.27], [6.49, 11.89, 0.27], [9.08, 11.89, 30.03], [9.05, 14.54, 30.03], [2.37, 4.36, 3.92], [0.22, 1.71, 3.92], [2.81, 1.78, 6.18], [4.96, 4.42, 6.18], [2.38, 3.52, 8.97], [0.22, 0.87, 8.97], [2.82, 0.93, 11.23], [4.97, 3.58, 11.23], [0.21, 5.29, 14.02], [2.38, 2.64, 14.03], [2.8, 5.29, 16.29], [4.95, 2.64, 16.27], [0.22, 0.93, 19.08], [2.37, 3.58, 19.08], [4.96, 3.52, 21.33], [2.81, 0.87, 21.33], [0.22, 1.78, 24.12], [2.37, 4.42, 24.12], [4.96, 4.36, 26.37], [2.81, 1.71, 26.37], [2.38, 9.66, 3.92], [0.22, 7.01, 3.92], [2.81, 7.07, 6.18], [4.97, 9.72, 6.18], [2.38, 8.81, 8.97], [0.22, 6.16, 8.97], [2.81, 6.23, 11.23], [4.97, 8.88, 11.23], [0.22, 10.58, 14.02], [2.38, 7.94, 14.02], [2.8, 10.6, 16.28], [4.96, 7.94, 16.29], [0.21, 6.23, 19.07], [2.37, 8.88, 19.07], [4.96, 8.81, 21.33], [2.81, 6.17, 21.33], [0.22, 7.07, 24.12], [2.37, 9.72, 24.12], [4.96, 9.66, 26.37], [2.81, 7.01, 26.37], [7.56, 9.66, 3.92], [5.4, 7.01, 3.92], [7.99, 7.07, 6.18], [10.15, 9.72, 6.18], [7.56, 8.81, 8.97], [5.4, 6.17, 8.97], [7.99, 6.23, 11.22], [10.15, 8.88, 11.23], [5.41, 10.58, 14.01], [7.56, 7.93, 14.02], [7.98, 10.58, 16.28], [10.15, 7.94, 16.28], [5.4, 6.23, 19.07], [7.56, 8.88, 19.07], [10.14, 8.81, 21.33], [7.99, 6.16, 21.33], [5.4, 7.07, 24.12], [7.55, 9.72, 24.12], [10.15, 9.66, 26.37], [7.99, 7.01, 26.37], [7.56, 14.95, 3.92], [5.4, 12.3, 3.92], [7.99, 12.37, 6.18], [10.15, 15.02, 6.18], [7.56, 14.11, 8.97], [5.4, 11.46, 8.97], [7.99, 11.52, 11.22], [10.15, 14.17, 11.22], [5.4, 15.88, 14.02], [7.55, 13.23, 14.01], [7.98, 15.88, 16.28], [10.15, 13.23, 16.28], [5.4, 11.52, 19.06], [7.55, 14.17, 19.07], [10.14, 14.11, 21.33], [7.99, 11.46, 21.33], [5.4, 12.37, 24.12], [7.55, 15.01, 24.12], [10.15, 14.95, 26.37], [7.99, 12.3, 26.37], [4.31, 1.72, 2.19], [3.47, 4.37, 2.19], [1.72, 2.61, 2.88], [0.87, 5.26, 2.88], [3.85, 0.35, 4.79], [3.93, 3.0, 4.79], [1.34, 0.49, 5.31], [1.26, 3.14, 5.31], [4.32, 0.88, 7.22], [3.46, 3.53, 7.22], [0.86, 4.41, 7.93], [1.73, 1.76, 7.93], [3.85, 4.8, 9.84], [3.93, 2.16, 9.84], [1.34, 4.94, 10.36], [1.26, 2.3, 10.37], [3.48, 2.67, 12.3], [4.32, 0.04, 12.27], [0.88, 3.57, 12.97], [1.74, 0.92, 12.98], [3.88, 3.96, 14.88], [1.28, 3.99, 15.42], [1.33, 1.35, 15.42], [4.3, 0.92, 17.31], [3.46, 3.58, 17.34], [1.73, 0.05, 18.04], [0.86, 2.69, 18.03], [3.92, 4.94, 19.94], [3.84, 2.3, 19.94], [1.25, 4.81, 20.46], [1.33, 2.16, 20.46], [4.32, 1.76, 22.37], [3.45, 4.41, 22.37], [0.86, 3.53, 23.08], [1.73, 0.88, 23.08], [3.92, 0.49, 24.98], [3.85, 3.14, 24.98], [1.25, 0.35, 25.51], [1.33, 3.0, 25.5], [3.46, 5.26, 27.42], [4.31, 2.61, 27.42], [0.88, 4.37, 28.11], [1.72, 1.72, 28.11], [4.31, 7.02, 2.19], [3.47, 9.66, 2.19], [1.72, 7.9, 2.88], [0.87, 10.55, 2.88], [3.85, 5.64, 4.79], [3.93, 8.29, 4.79], [1.34, 5.79, 5.31], [1.26, 8.44, 5.31], [4.32, 6.18, 7.22], [3.46, 8.83, 7.22], [0.86, 9.71, 7.93], [1.73, 7.06, 7.93], [3.85, 10.1, 9.84], [3.93, 7.45, 9.84], [1.34, 10.24, 10.36], [1.26, 7.59, 10.36], [3.46, 7.98, 12.28], [4.31, 5.33, 12.28], [0.88, 8.87, 12.96], [1.71, 6.23, 12.96], [3.9, 6.64, 14.88], [3.87, 9.34, 14.88], [1.27, 9.28, 15.42], [1.3, 6.64, 15.42], [4.31, 6.22, 17.33], [3.47, 8.86, 17.34], [1.72, 5.34, 18.02], [0.86, 7.98, 18.02], [3.92, 10.24, 19.94], [3.85, 7.59, 19.94], [1.25, 10.1, 20.46], [1.33, 7.45, 20.46], [4.32, 7.06, 22.37], [3.45, 9.71, 22.37], [0.86, 8.83, 23.08], [1.73, 6.18, 23.08], [3.92, 5.79, 24.98], [3.85, 8.44, 24.98], [1.25, 5.65, 25.51], [1.33, 8.29, 25.5], [3.46, 10.55, 27.42], [4.31, 7.9, 27.42], [0.88, 9.66, 28.11], [1.72, 7.02, 28.11], [9.49, 7.02, 2.19], [8.65, 9.66, 2.19], [6.91, 7.9, 2.88], [6.05, 10.55, 2.88], [9.03, 5.64, 4.79], [9.11, 8.29, 4.79], [6.52, 5.79, 5.31], [6.44, 8.43, 5.31], [9.5, 6.18, 7.22], [8.64, 8.83, 7.22], [6.05, 9.71, 7.93], [6.91, 7.06, 7.93], [9.03, 10.1, 9.84], [9.11, 7.45, 9.84], [6.52, 10.24, 10.36], [6.44, 7.59, 10.36], [8.64, 7.98, 12.27], [9.5, 5.34, 12.27], [6.06, 8.86, 12.96], [6.9, 6.22, 12.96], [9.09, 6.64, 14.88], [9.06, 9.29, 14.88], [6.47, 9.28, 15.42], [6.49, 6.64, 15.42], [9.49, 6.22, 17.33], [8.65, 8.87, 17.33], [6.9, 5.33, 18.02], [6.05, 7.98, 18.02], [9.1, 10.24, 19.94], [9.03, 7.59, 19.94], [6.44, 10.1, 20.45], [6.52, 7.45, 20.46], [9.5, 7.06, 22.37], [8.63, 9.71, 22.37], [6.04, 8.83, 23.07], [6.91, 6.18, 23.07], [9.11, 5.79, 24.98], [9.03, 8.43, 24.98], [6.44, 5.65, 25.51], [6.52, 8.29, 25.5], [8.64, 10.55, 27.42], [9.5, 7.9, 27.42], [6.06, 9.66, 28.11], [6.9, 7.02, 28.11], [9.49, 12.31, 2.19], [8.65, 14.96, 2.19], [6.91, 13.2, 2.88], [6.05, 15.85, 2.88], [9.03, 10.94, 4.79], [9.11, 13.59, 4.79], [6.52, 11.08, 5.31], [6.44, 13.73, 5.31], [9.5, 11.47, 7.22], [8.64, 14.12, 7.22], [6.05, 15.0, 7.93], [6.91, 12.35, 7.93], [9.03, 15.39, 9.84], [9.11, 12.75, 9.83], [6.52, 15.54, 10.36], [6.44, 12.89, 10.36], [8.64, 13.28, 12.27], [9.5, 10.63, 12.27], [6.07, 14.18, 12.95], [6.9, 11.52, 12.95], [9.06, 11.93, 14.88], [9.05, 14.58, 14.88], [6.46, 14.58, 15.41], [6.44, 11.93, 15.39], [9.48, 11.51, 17.34], [8.64, 14.16, 17.33], [6.9, 10.62, 18.02], [6.06, 13.26, 18.03], [9.11, 15.53, 19.94], [9.02, 12.89, 19.94], [6.44, 15.39, 20.46], [6.51, 12.74, 20.46], [9.5, 12.35, 22.37], [8.63, 15.0, 22.37], [6.04, 14.12, 23.08], [6.91, 11.47, 23.08], [9.11, 11.08, 24.98], [9.03, 13.73, 24.98], [6.44, 10.94, 25.51], [6.52, 13.59, 25.5], [8.64, 15.85, 27.42], [9.5, 13.2, 27.42], [6.06, 14.96, 28.11], [6.9, 12.31, 28.11]], "top_of_the_easiest_route_A": [[4.97, 0.0, 1.13], [2.8, 2.65, 1.13], [2.38, 0.0, 29.16], [0.21, 2.65, 29.16], [4.97, 5.3, 1.13], [2.8, 7.95, 1.13], [2.38, 5.3, 29.16], [0.21, 7.95, 29.16], [10.15, 5.3, 1.13], [7.99, 7.95, 1.13], [7.56, 5.3, 29.16], [5.4, 7.95, 29.16], [10.15, 10.6, 1.13], [7.99, 13.24, 1.13], [7.56, 10.6, 29.16], [5.4, 13.24, 29.16], [1.28, 3.95, 0.27], [1.31, 1.3, 0.27], [3.9, 1.3, 30.03], [3.87, 3.95, 30.03], [1.28, 9.24, 0.27], [1.31, 6.6, 0.27], [3.9, 6.6, 30.03], [3.87, 9.24, 30.03], [6.46, 9.24, 0.27], [6.49, 6.6, 0.27], [9.08, 6.6, 30.03], [9.05, 9.24, 30.03], [6.46, 14.54, 0.27], [6.49, 11.89, 0.27], [9.08, 11.89, 30.03], [9.05, 14.54, 30.03], [2.37, 4.35, 3.93], [0.21, 1.7, 3.93], [2.8, 1.76, 6.18], [4.96, 4.41, 6.19], [2.37, 3.51, 8.96], [0.22, 0.84, 8.96], [2.8, 0.94, 11.23], [5.0, 3.58, 11.23], [0.25, 5.28, 13.94], [2.41, 2.77, 13.99], [2.82, 5.32, 16.27], [4.99, 2.68, 16.28], [0.22, 0.96, 19.07], [2.39, 3.6, 19.07], [4.97, 3.54, 21.33], [2.82, 0.89, 21.33], [0.22, 1.79, 24.12], [2.38, 4.44, 24.12], [4.97, 4.37, 26.37], [2.81, 1.72, 26.37], [2.37, 9.65, 3.92], [0.21, 7.0, 3.93], [2.81, 7.06, 6.18], [4.95, 9.71, 6.18], [2.38, 8.77, 9.0], [0.22, 6.16, 8.95], [2.74, 6.1, 11.37], [4.92, 8.82, 11.25], [0.22, 10.65, 14.02], [2.39, 8.02, 14.09], [2.81, 10.65, 16.29], [4.98, 7.97, 16.29], [0.23, 6.25, 19.07], [2.39, 8.9, 19.07], [4.98, 8.83, 21.33], [2.82, 6.18, 21.33], [0.22, 7.08, 24.12], [2.38, 9.73, 24.11], [4.97, 9.66, 26.37], [2.81, 7.02, 26.37], [7.55, 9.64, 3.92], [5.4, 7.0, 3.93], [7.98, 7.06, 6.19], [10.13, 9.7, 6.18], [7.51, 8.79, 8.96], [5.37, 6.15, 9.0], [8.0, 6.22, 11.24], [10.12, 8.87, 11.13], [5.4, 10.61, 14.02], [7.58, 7.97, 14.02], [8.01, 10.62, 16.27], [10.17, 7.97, 16.27], [5.41, 6.25, 19.07], [7.57, 8.9, 19.07], [10.16, 8.83, 21.33], [8.0, 6.18, 21.33], [5.4, 7.08, 24.12], [7.56, 9.73, 24.11], [10.15, 9.66, 26.37], [7.99, 7.02, 26.37], [7.56, 14.94, 3.93], [5.4, 12.3, 3.92], [7.98, 12.35, 6.18], [10.15, 15.0, 6.19], [7.56, 14.09, 8.97], [5.39, 11.44, 8.98], [7.98, 11.51, 11.22], [10.16, 14.16, 11.25], [5.43, 15.91, 14.02], [7.59, 13.25, 14.03], [8.01, 15.91, 16.28], [10.15, 13.25, 16.28], [5.42, 11.55, 19.07], [7.57, 14.19, 19.07], [10.16, 14.13, 21.33], [8.0, 11.48, 21.33], [5.4, 12.38, 24.12], [7.56, 15.03, 24.11], [10.15, 14.96, 26.37], [7.99, 12.31, 26.37], [4.3, 1.72, 2.19], [3.47, 4.36, 2.19], [1.72, 2.6, 2.88], [0.87, 5.25, 2.88], [3.84, 0.34, 4.79], [3.92, 2.99, 4.8], [1.33, 0.48, 5.32], [1.25, 3.12, 5.31], [4.31, 0.86, 7.23], [3.45, 3.51, 7.22], [0.86, 4.39, 7.9], [1.72, 1.75, 7.93], [3.83, 4.76, 9.87], [3.92, 2.12, 9.84], [1.3, 4.93, 10.29], [1.25, 2.3, 10.37], [3.5, 2.69, 12.27], [4.25, -0.01, 12.31], [1.62, 1.11, 12.92], [3.89, 1.42, 14.86], [3.92, 4.04, 14.9], [1.3, 4.0, 15.42], [1.34, 1.39, 15.41], [4.33, 0.96, 17.32], [3.48, 3.6, 17.33], [1.74, 0.08, 18.04], [0.88, 2.71, 18.02], [3.94, 4.97, 19.94], [3.86, 2.32, 19.94], [1.27, 4.82, 20.46], [1.35, 2.18, 20.46], [4.33, 1.78, 22.37], [3.46, 4.43, 22.37], [0.87, 3.55, 23.08], [1.74, 0.9, 23.07], [3.93, 0.5, 24.98], [3.85, 3.15, 24.98], [1.26, 0.36, 25.5], [1.34, 3.01, 25.51], [3.46, 5.26, 27.42], [4.32, 2.62, 27.42], [0.88, 4.37, 28.11], [1.72, 1.72, 28.11], [4.3, 7.01, 2.19], [3.47, 9.66, 2.19], [1.72, 7.9, 2.88], [0.86, 10.55, 2.88], [3.84, 5.64, 4.8], [3.92, 8.28, 4.8], [1.33, 5.78, 5.31], [1.25, 8.42, 5.32], [4.3, 6.15, 7.24], [3.46, 8.8, 7.24], [0.87, 9.68, 7.94], [1.71, 7.05, 7.93], [3.85, 10.06, 9.86], [3.9, 7.4, 9.88], [1.35, 10.23, 10.37], [1.25, 7.55, 10.4], [3.39, 7.89, 12.32], [4.42, 5.37, 12.25], [0.93, 8.94, 12.97], [1.84, 4.82, 12.89], [3.92, 6.68, 14.87], [3.87, 9.34, 14.89], [1.27, 9.35, 15.44], [1.36, 6.67, 15.36], [4.32, 6.25, 17.33], [3.48, 8.9, 17.33], [1.74, 5.36, 18.02], [0.89, 8.0, 18.02], [3.94, 10.26, 19.94], [3.86, 7.61, 19.94], [1.27, 10.12, 20.46], [1.35, 7.47, 20.46], [4.33, 7.08, 22.37], [3.46, 9.72, 22.37], [0.87, 8.84, 23.08], [1.74, 6.19, 23.08], [3.93, 5.8, 24.98], [3.85, 8.44, 24.98], [1.26, 5.65, 25.5], [1.34, 8.3, 25.51], [3.46, 10.56, 27.42], [4.32, 7.91, 27.42], [0.88, 9.67, 28.11], [1.72, 7.02, 28.11], [9.48, 7.01, 2.19], [8.65, 9.66, 2.19], [6.9, 7.9, 2.88], [6.05, 10.55, 2.88], [9.03, 5.63, 4.8], [9.1, 8.28, 4.8], [6.51, 5.78, 5.32], [6.43, 8.42, 5.32], [9.49, 6.16, 7.24], [8.62, 8.8, 7.23], [6.03, 9.7, 7.92], [6.88, 7.04, 7.94], [9.0, 10.07, 9.82], [9.1, 7.44, 9.83], [6.5, 10.22, 10.37], [6.42, 7.58, 10.38], [8.7, 7.98, 12.28], [9.49, 5.32, 12.28], [6.04, 8.86, 12.97], [6.94, 6.24, 12.98], [9.1, 6.68, 14.88], [9.04, 9.34, 14.87], [6.46, 9.32, 15.41], [6.51, 6.68, 15.42], [9.51, 6.25, 17.33], [8.66, 8.9, 17.33], [6.92, 5.36, 18.03], [6.06, 8.01, 18.03], [9.12, 10.26, 19.94], [9.04, 7.62, 19.94], [6.45, 10.12, 20.46], [6.53, 7.47, 20.46], [9.51, 7.08, 22.37], [8.64, 9.72, 22.37], [6.05, 8.84, 23.08], [6.92, 6.19, 23.08], [9.11, 5.8, 24.98], [9.03, 8.44, 24.98], [6.44, 5.65, 25.5], [6.52, 8.3, 25.51], [8.64, 10.56, 27.42], [9.5, 7.91, 27.42], [6.06, 9.67, 28.11], [6.9, 7.02, 28.11], [9.49, 12.31, 2.19], [8.65, 14.96, 2.19], [6.9, 13.2, 2.88], [6.05, 15.84, 2.88], [9.02, 10.93, 4.79], [9.1, 13.58, 4.8], [6.51, 11.07, 5.32], [6.44, 13.72, 5.32], [9.49, 11.45, 7.22], [8.63, 14.1, 7.23], [6.03, 14.98, 7.94], [6.9, 12.34, 7.93], [9.04, 15.37, 9.85], [9.1, 12.72, 9.84], [6.54, 15.52, 10.36], [6.45, 12.87, 10.37], [8.67, 13.24, 12.28], [9.56, 10.58, 12.24], [6.08, 14.17, 12.97], [6.91, 11.51, 12.96], [9.08, 11.98, 14.9], [9.07, 14.62, 14.87], [6.49, 14.61, 15.42], [6.49, 11.96, 15.41], [9.51, 11.54, 17.34], [8.67, 14.19, 17.33], [6.92, 10.65, 18.02], [6.07, 13.3, 18.02], [9.12, 15.56, 19.94], [9.04, 12.91, 19.94], [6.45, 15.41, 20.46], [6.53, 12.77, 20.46], [9.51, 12.37, 22.37], [8.64, 15.02, 22.37], [6.05, 14.13, 23.08], [6.92, 11.49, 23.08], [9.11, 11.09, 24.99], [9.03, 13.74, 24.98], [6.44, 10.95, 25.5], [6.52, 13.6, 25.51], [8.64, 15.85, 27.42], [9.5, 13.2, 27.42], [6.06, 14.96, 28.11], [6.9, 12.31, 28.11]]}, "notes_on_the_results": {"doubts": ["For the O vacancy, at the boundary: the final single point at its highest point along [001] is magnetic, which lowers it by 0.13 eV in r²SCAN, 0.21 eV in HSE06 and 0.22 eV in DD-PBE0, and it wasn't relaxed in that state.", "For the O vacancy, in the perfect crystal: the final single point at its highest point in any direction is magnetic, which lowers it by 0.13 eV in r²SCAN, 0.20 eV in HSE06 and 0.21 eV in DD-PBE0, and it wasn't relaxed in that state."]}, "run_times": ["search for forms and paths on the learned potential PET-MAD (287 atoms): 1,079 s on 16 vCPUs (AMD EPYC).", "r²SCAN relaxations of forms, paths and saddles in the DFT code, 17 runs (239 to 287 atoms): 446 to 9,558 s each on 16 vCPUs (AMD EPYC, AMD EPYC 9755, Intel Xeon, Intel Xeon 6975P-C).", "search for forms and paths on the learned potential PET-MAD, 9 runs (239 to 287 atoms): 2 to 1,315 s each on 8 vCPUs (AMD EPYC, Intel Xeon).", "r²SCAN single point, with a search for lower electronic states, in the DFT code, 10 runs (239 to 287 atoms): 27 to 168 s each on one H100.", "HSE06 stresses of the perfect crystal, for its lattice, in the DFT code (12 atoms): 42 s on 16 vCPUs (AMD EPYC).", "HSE06 single point, with a search for lower electronic states, in the DFT code, 5 runs (239 to 288 atoms): 88 to 441 s each on one H100.", "HSE06 single point, with a search for lower electronic states, in the DFT code (287 atoms): 17,789 s on 32 vCPUs (AMD EPYC).", "r²SCAN electronic permittivity of the perfect crystal (12 atoms): 29 s on 16 vCPUs (AMD EPYC).", "DD-PBE0 stresses of the perfect crystal, for its lattice, in the DFT code (12 atoms): 34 s on 16 vCPUs (AMD EPYC).", "DD-PBE0 single point, with a search for lower electronic states, in the DFT code, 6 runs (239 to 288 atoms): 112 to 991 s each on one H100.", "PBEsol stresses of the perfect crystal, for its lattice, in the DFT code (12 atoms): 10 s on 16 vCPUs (AMD EPYC).", "PBEsol single point, with a search for lower electronic states, in the DFT code, 5 runs (239 to 287 atoms): 18 to 90 s each on one H100.", "r²SCAN single point, with a search for lower electronic states, in the DFT code (288 atoms): 37 s on one H200.", "PBEsol single point, with a search for lower electronic states, in the DFT code, 2 runs (240 to 288 atoms): 21 to 22 s each on one H200.", "r²SCAN band edges of the perfect crystal (12 atoms): 5 s on 16 vCPUs (AMD EPYC).", "HSE06 band edges of the perfect crystal (12 atoms): 14 s on 16 vCPUs (AMD EPYC).", "DD-PBE0 band edges of the perfect crystal (12 atoms): 16 s on 16 vCPUs (AMD EPYC).", "PBEsol band edges of the perfect crystal (12 atoms): 4 s on 16 vCPUs (AMD EPYC).", "HSE06 single point, with a search for lower electronic states, in the DFT code (240 atoms): 86 s on one H200.", "DD-PBE0 single point, with a search for lower electronic states, in the DFT code (240 atoms): 99 s on one H200."]}